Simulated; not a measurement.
{"material": "Cmc2₁ Si₂N₂O(010) on P3₁21 GaAsO₄(0001)", "family": "junctions of semiconductors and insulators", "design": {"substrate": "GaAsO4", "film": "Si2N2O", "fit": 1}, "method": "One abrupt interface between two stoichiometric slabs in vacuum, at 0 K, with the film strained to the substrate. Indices are on the axes of each space group's standard setting. Each crystal was relaxed beforehand in r²SCAN+rVV10 in VASP. The learned potential PET-MAD ranked its faces and endings, and with D3 chose the arrangement, and but for magnetic metals and some other magnets set the film's thinning and inner displacements and each slab's far face, which DFT holds as they are. r²SCAN+rVV10 in our DFT code (PAW, 480 eV, dipole correction) relaxed up to 6 Å on each side of the interface, and the same atoms of each slab alone, for up to three pairs of endings. The values are those of the pair with the highest work of separation less the cost of its two cuts, which is the potential's less what the bare slabs gain in DFT. Band edges are those of the unstrained bulk crystals in HSE06, plus any spin–orbit shift from r²SCAN in VASP, lined up by the atoms' potentials in each slab's middle, and followed to the interface along any field there.", "check_against_measurements": {"summary": "The valence offsets were compared with published measurements on 103 pairs, whatever face was measured, and the conduction offsets on 40, many of them derived from measured gaps. They were 0.91 and 0.93 eV off (root mean square). Half of the valence offsets were within 0.38 eV, but 19 missed by over 1 eV, and the worst by 3.9 eV. Sorted afterwards, those with a face that is said to be made neutral by a partly filled plane, or with a warning of a field, did no better than predicting no change, and those with a gap of over 6 eV were about 1.2 eV off. The work and the dipole are unchecked. About a fifth of the library was added after this comparison: most of its magnets, ordered alloys and semimetals, every crystal of over 24 atoms, and those with Pr, Nd or a noble gas.", "properties": {"valence offset": {"bar": "missed, with a mean error in a change of 0.92 eV, against a bar of 0.35 and 1.76 for predicting no change", "least_change_taken_as_resolved": "0.95 eV"}, "conduction offset": {"bar": "missed, with a mean error in a change of 0.70 eV, against a bar of 0.35 and 1.42 for predicting no change", "least_change_taken_as_resolved": "0.95 eV"}}}, "warnings": ["Nothing tests how far the two crystals would react in time, or whether this interface could be grown. Other faces, endings or oxygen contents can give very different values."], "caution": "Some of these results are doubtful; see the notes after them.", "substrate": {"formula": "GaAsO4", "space_group": "P3_121", "lattice_lengths_A": [4.926, 4.926, 11.423], "face": "(0001)", "cells_in_the_ending": 4, "outer_planes_before_relaxing": "Ga₂, O₄ at 0.5 Å, O₄ at 1.5 Å, As₄ at 1.9 Å", "on_the_relaxed_bare_face": "each element's outermost atom lies at a depth of 0.0 Å for O, 0.2 Å for Ga and 1.3 Å for As", "hse06_gap_eV": 5.31, "r2scan_rvv10_gap_without_spin_orbit_coupling_eV": 4.0, "spin_orbit_coupling_included": true, "bare_ionisation_energy_eV": 9.15, "bare_electron_affinity_eV": 3.84}, "film": {"formula": "Si2N2O", "space_group": "Cmc2_1", "lattice_lengths_A": [8.874, 5.489, 4.849], "face": "(010)", "cells_in_the_ending": 1, "outer_planes_before_relaxing": "Si₂N₂, O at 0.5 Å, O at 0.9 Å, Si₂N₂ at 1.3 Å", "on_the_relaxed_bare_face": "each element's outermost atom lies at a depth of 0.0 Å for O, 0.3 Å for N and 0.5 Å for Si", "note": "The lattice lengths are the unstrained crystal's, and the bare levels the strained film's.", "hse06_gap_eV": 6.65, "r2scan_rvv10_gap_without_spin_orbit_coupling_eV": 5.54, "spin_orbit_coupling_included": false, "bare_ionisation_energy_eV": 7.83, "bare_electron_affinity_eV": 1.18}, "fit": "2 cells of Si₂N₂O(010) on 4 of GaAsO₄(0001), with [10-1] along [11-20], in 84.1 Å² and 260 atoms; the film is strained by +1.6% and −3.9% in the plane and +0.6% along its normal", "values": {"valence_offset_eV": 1.67, "conduction_offset_eV": 3.01, "work_of_separation_J_per_m2": 2.47, "shortest_distance_across_A": 1.66, "interface_dipole_eV": 0.35, "alignment": "staggered (type II), with the lower conduction edge in GaAsO₄ and the higher valence edge in Si₂N₂O"}, "standard_errors": {}, "definitions": {"valence_offset_eV": "The film's valence edge less the substrate's.", "conduction_offset_eV": "The film's conduction edge less the substrate's.", "work_of_separation_J_per_m2": "The energy to part the interface into two relaxed slabs, with the film still strained.", "shortest_distance_across_A": "The shortest distance between an atom of the substrate and one of the film.", "interface_dipole_eV": "How far joining raises the film's levels against the substrate's, from where a common vacuum level puts them."}, "search": ["the learned potential PET-MAD, with D3's dispersion, relaxed 96 placings of 2 pairs of endings, and has a work of separation of 2.47 J/m² for this one", "GaAsO₄(0001) is made neutral by a partly filled outer plane, and ends, before relaxing and in 4 cells of its face, in Ga₂, O₄ at 0.5 Å, O₄ at 1.5 Å, As₄ at 1.9 Å", "Si₂N₂O ends, before relaxing and in one cell of its face, in Si₂N₂, O at 0.5 Å, O at 0.9 Å, Si₂N₂ at 1.3 Å"], "other_endings": ["in the same DFT with Si₂N₂O ending in O, Si₂N₂ at 0.4 Å, Si₂N₂ at 1.9 Å, O at 2.3 Å, which ranks 0.11 J/m² behind: valence offset +1.71 eV, conduction offset +3.05 eV, dipole −0.03 eV and work of separation 2.64 J/m², with a bare ionisation energy of 7.42 eV for Si₂N₂O and Si–O nearest across (its joined cell's furthest atom, of O, moved 1.43 Å; less sure, for a rearranged joined cell and a rearranged bare slab)"], "bonding": "shortest distance across 1.66 Å (Si–O, the film's atom first); contacts within 1.17 times their covalent radii and 0.7 Å of both atoms' shortest: Si–O 4.8 per nm² at 1.66–1.67 Å, N–Ga 4.8 per nm² at 1.96–2.00 Å, O–Ga 2.4 per nm² at 2.01 Å", "structure": {"cell_A": [[9.852, 0.0, 0.0], [-4.926, 8.532, 0.0], [0.0, 0.0, 51.2]], "symbols": "Ga Ga O O O O O O O O As As As As O O O O O O O O Ga Ga Ga Ga O O O O O O O O As As As As O O O O O O O O Ga Ga Ga Ga O O O O O O O O As As As As O O O O O O O O Ga Ga Ga Ga O O O O O O O O As As As As O O O O O O O O Ga Ga Ga Ga O O O O O O O O As As As As O O O O O O O O Ga Ga N N Si Si O O Si Si N N N N Si Si O O Si Si N N N N Si Si O O Si Si N N N N Si Si O O Si Si N N N N Si Si O O Si Si N N N N Si Si O O Si Si N N N N Si Si O O Si Si N N N N Si Si O O Si Si N N N N Si Si O O Si Si N N N N Si Si O O Si Si N N N N Si Si O O Si Si N N N N Si Si O O Si Si N N N N Si Si O O Si Si N N N N Si Si O O Si Si N N", "substrate_atoms": 120, "positions_from_the_learned_potential_A": [[-2.51, 5.53, 7.28], [4.88, 1.26, 7.24], [6.33, 0.18, 6.77], [5.84, 4.57, 6.87], [3.4, 0.29, 6.87], [-1.09, 4.41, 6.79], [0.31, 6.69, 8.3], [3.99, 2.81, 7.45], [-3.39, 7.11, 7.42], [7.69, 2.4, 8.3], [1.41, 7.93, 8.34], [4.76, 4.16, 8.12], [-2.62, 8.44, 8.11], [-1.06, 3.64, 8.35], [5.53, 0.83, 9.03], [3.65, 5.36, 8.5], [1.2, 1.1, 8.51], [-1.85, 5.08, 9.06], [2.88, 7.89, 9.17], [5.51, 3.79, 9.57], [-1.88, 8.07, 9.57], [0.43, 3.59, 9.16], [3.78, 6.48, 10.0], [6.36, 2.22, 10.03], [-1.05, 6.51, 10.03], [1.31, 2.19, 10.02], [7.97, 2.64, 10.78], [5.47, 6.77, 10.66], [3.01, 2.49, 10.66], [0.56, 6.9, 10.78], [2.95, 5.91, 11.55], [5.45, 1.76, 11.63], [-1.93, 6.03, 11.63], [0.49, 1.63, 11.56], [-1.09, 1.89, 12.05], [-3.55, 6.16, 12.05], [3.83, 1.89, 12.05], [1.37, 6.16, 12.05], [8.14, 0.37, 12.46], [5.68, 4.64, 12.46], [3.22, 0.37, 12.46], [0.75, 4.64, 12.46], [1.13, 7.15, 13.4], [3.6, 2.88, 13.4], [-3.79, 7.15, 13.4], [-1.33, 2.88, 13.4], [7.12, 0.0, 13.95], [4.66, 4.27, 13.95], [-2.73, 8.53, 13.95], [-0.26, 4.27, 13.95], [6.06, 1.39, 14.5], [3.6, 5.65, 14.5], [1.13, 1.39, 14.5], [-1.33, 5.65, 14.5], [3.22, 8.16, 15.44], [5.68, 3.89, 15.44], [-1.71, 8.16, 15.44], [0.75, 3.89, 15.44], [3.83, 6.64, 15.85], [6.3, 2.37, 15.85], [-1.09, 6.64, 15.85], [1.37, 2.37, 15.85], [7.92, 2.6, 16.27], [5.46, 6.87, 16.27], [3.0, 2.6, 16.27], [0.53, 6.87, 16.27], [3.1, 5.94, 17.21], [5.56, 1.68, 17.21], [-1.83, 5.94, 17.21], [0.63, 1.68, 17.21], [-1.1, 1.9, 17.76], [6.29, 6.17, 17.76], [3.83, 1.9, 17.76], [1.36, 6.17, 17.76], [8.08, 0.29, 18.3], [5.62, 4.55, 18.3], [3.16, 0.29, 18.3], [0.7, 4.55, 18.3], [1.18, 7.24, 19.25], [3.64, 2.97, 19.25], [-3.75, 7.24, 19.25], [-1.29, 2.97, 19.25], [7.11, 0.0, 19.66], [4.65, 4.27, 19.66], [2.18, 0.0, 19.66], [-0.28, 4.27, 19.66], [6.06, 1.21, 20.19], [3.6, 5.47, 20.19], [1.21, 1.32, 20.1], [-1.25, 5.58, 20.1], [3.26, 8.14, 20.9], [5.73, 3.88, 20.9], [-1.81, 8.28, 21.03], [0.65, 4.01, 21.03], [3.79, 6.58, 21.64], [6.26, 2.31, 21.64], [-0.97, 6.72, 21.5], [1.49, 2.46, 21.5], [7.94, 1.84, 22.21], [5.47, 6.11, 22.21], [3.15, 2.96, 22.12], [0.68, 7.23, 22.12], [2.99, 6.53, 23.32], [5.45, 2.26, 23.32], [-1.8, 6.27, 23.07], [0.66, 2.01, 23.07], [-0.95, 2.22, 23.51], [-3.41, 6.49, 23.5], [3.79, 2.27, 23.52], [1.32, 6.54, 23.52], [8.85, 1.13, 24.89], [6.38, 5.4, 24.89], [3.17, 0.77, 23.81], [0.71, 5.03, 23.81], [0.93, 7.51, 24.89], [3.39, 3.24, 24.89], [-3.83, 8.0, 24.05], [-1.36, 3.73, 24.05], [2.23, 0.27, 25.42], [-0.23, 4.53, 25.42], [3.55, 3.02, 44.15], [6.59, 4.78, 44.15], [4.64, 1.89, 43.88], [7.04, 3.27, 43.88], [3.7, 6.29, 44.43], [-1.45, 6.67, 43.32], [2.38, 3.21, 42.98], [-2.83, 5.89, 42.98], [1.97, 4.9, 42.77], [-4.09, 7.1, 42.78], [-2.64, 5.13, 41.4], [2.94, 2.67, 41.4], [-1.58, 3.79, 41.31], [3.57, 1.07, 41.31], [-2.52, 8.51, 41.11], [4.82, 4.35, 40.57], [6.03, 5.34, 40.17], [3.35, 3.79, 40.17], [5.47, 6.97, 40.02], [2.22, 5.09, 40.02], [3.48, 2.98, 38.65], [6.67, 4.82, 38.65], [4.59, 1.67, 38.52], [7.25, 3.2, 38.51], [3.6, 6.46, 38.11], [-1.33, 6.47, 37.81], [2.32, 3.2, 37.4], [-2.79, 5.93, 37.4], [1.74, 4.82, 37.26], [-3.91, 7.24, 37.26], [-2.67, 5.11, 35.89], [2.97, 2.69, 35.89], [-1.56, 3.8, 35.75], [3.55, 1.07, 35.75], [2.36, 0.07, 35.35], [4.83, 4.33, 35.04], [6.02, 5.34, 34.64], [3.36, 3.8, 34.64], [5.44, 6.95, 34.5], [2.25, 5.11, 34.5], [3.48, 2.98, 33.13], [6.67, 4.82, 33.13], [4.59, 1.67, 32.99], [7.25, 3.2, 32.99], [3.6, 6.46, 32.59], [-1.33, 6.47, 32.28], [2.32, 3.2, 31.88], [-2.79, 5.93, 31.88], [1.74, 4.82, 31.74], [-3.91, 7.24, 31.74], [-2.7, 5.11, 30.37], [2.98, 2.69, 30.37], [-1.58, 3.79, 30.23], [3.57, 1.07, 30.22], [-0.11, 4.34, 29.82], [4.87, 4.23, 29.36], [6.01, 5.34, 29.1], [3.35, 3.78, 29.07], [5.32, 6.92, 29.06], [2.31, 5.15, 29.0], [3.39, 2.89, 27.58], [6.77, 4.89, 27.59], [4.59, 1.63, 27.43], [7.31, 3.23, 27.49], [3.6, 6.51, 27.01], [1.29, 1.95, 25.98], [2.4, 3.26, 26.22], [-2.86, 5.99, 26.31], [1.53, 4.68, 26.37], [-3.53, 7.49, 26.63], [1.09, 7.29, 44.15], [9.06, 0.52, 44.15], [2.17, 6.15, 43.88], [4.58, 7.54, 43.88], [6.16, 2.02, 44.43], [1.01, 2.4, 43.32], [-0.08, 7.48, 42.98], [-0.37, 1.63, 42.98], [4.43, 0.64, 42.77], [-1.63, 2.83, 42.78], [-0.18, 0.87, 41.4], [0.48, 6.93, 41.4], [-4.04, 8.05, 41.31], [1.11, 5.34, 41.31], [-0.05, 4.25, 41.11], [7.28, 0.08, 40.57], [8.49, 1.07, 40.17], [0.89, 8.05, 40.17], [7.93, 2.7, 40.02], [4.69, 0.83, 40.02], [1.02, 7.24, 38.65], [9.13, 0.55, 38.65], [2.13, 5.93, 38.52], [4.78, 7.47, 38.51], [6.06, 2.2, 38.11], [1.13, 2.2, 37.81], [-0.14, 7.47, 37.4], [-0.33, 1.67, 37.4], [4.2, 0.55, 37.26], [-1.44, 2.98, 37.26], [-0.21, 0.84, 35.89], [0.51, 6.95, 35.89], [-4.03, 8.07, 35.75], [1.09, 5.34, 35.75], [-0.1, 4.33, 35.35], [7.29, 0.07, 35.04], [8.48, 1.07, 34.64], [0.9, 8.07, 34.64], [7.9, 2.69, 34.5], [4.71, 0.84, 34.5], [1.02, 7.24, 33.13], [9.13, 0.55, 33.13], [2.13, 5.93, 32.99], [4.78, 7.47, 32.99], [6.06, 2.2, 32.59], [1.13, 2.2, 32.28], [-0.14, 7.47, 31.88], [-0.33, 1.67, 31.88], [4.2, 0.55, 31.74], [-1.44, 2.98, 31.74], [-0.23, 0.84, 30.37], [0.52, 6.96, 30.37], [-4.04, 8.06, 30.23], [1.1, 5.33, 30.22], [2.35, 0.07, 29.82], [2.41, 8.5, 29.36], [8.47, 1.07, 29.1], [0.89, 8.04, 29.07], [7.78, 2.65, 29.06], [4.77, 0.88, 29.0], [0.93, 7.16, 27.58], [9.24, 0.62, 27.59], [2.12, 5.89, 27.43], [4.85, 7.5, 27.49], [6.07, 2.25, 27.01], [-1.17, 6.22, 25.98], [-0.06, 7.53, 26.22], [-0.4, 1.73, 26.31], [4.0, 0.42, 26.37], [-1.07, 3.23, 26.63]], "relaxed_positions_A": [[-2.51, 5.53, 7.28], [4.88, 1.26, 7.24], [6.33, 0.18, 6.77], [5.84, 4.57, 6.87], [3.4, 0.29, 6.87], [-1.09, 4.41, 6.79], [0.31, 6.69, 8.3], [3.99, 2.81, 7.45], [-3.39, 7.11, 7.42], [7.69, 2.4, 8.3], [1.41, 7.93, 8.34], [4.76, 4.16, 8.12], [-2.62, 8.44, 8.11], [-1.06, 3.64, 8.35], [5.53, 0.83, 9.03], [3.65, 5.36, 8.5], [1.2, 1.1, 8.51], [-1.85, 5.08, 9.06], [2.88, 7.89, 9.17], [5.51, 3.79, 9.57], [-1.88, 8.07, 9.57], [0.43, 3.59, 9.16], [3.78, 6.48, 10.0], [6.36, 2.22, 10.03], [-1.05, 6.51, 10.03], [1.31, 2.19, 10.02], [7.97, 2.64, 10.78], [5.47, 6.77, 10.66], [3.01, 2.49, 10.66], [0.56, 6.9, 10.78], [2.95, 5.91, 11.55], [5.45, 1.76, 11.63], [-1.93, 6.03, 11.63], [0.49, 1.63, 11.56], [-1.09, 1.89, 12.05], [-3.55, 6.16, 12.05], [3.83, 1.89, 12.05], [1.37, 6.16, 12.05], [8.14, 0.37, 12.46], [5.68, 4.64, 12.46], [3.22, 0.37, 12.46], [0.75, 4.64, 12.46], [1.13, 7.15, 13.4], [3.6, 2.88, 13.4], [-3.79, 7.15, 13.4], [-1.33, 2.88, 13.4], [7.12, 0.0, 13.95], [4.66, 4.27, 13.95], [-2.73, 8.53, 13.95], [-0.26, 4.27, 13.95], [6.06, 1.39, 14.5], [3.6, 5.65, 14.5], [1.13, 1.39, 14.5], [-1.33, 5.65, 14.5], [3.22, 8.16, 15.44], [5.68, 3.89, 15.44], [-1.71, 8.16, 15.44], [0.75, 3.89, 15.44], [3.83, 6.64, 15.85], [6.3, 2.37, 15.85], [-1.09, 6.64, 15.85], [1.37, 2.37, 15.85], [7.92, 2.6, 16.27], [5.46, 6.87, 16.27], [3.0, 2.6, 16.27], [0.53, 6.87, 16.27], [3.1, 5.94, 17.21], [5.56, 1.68, 17.21], [-1.83, 5.94, 17.21], [0.63, 1.68, 17.21], [-1.1, 1.9, 17.76], [6.29, 6.17, 17.76], [3.83, 1.9, 17.76], [1.36, 6.17, 17.76], [8.08, 0.29, 18.3], [5.62, 4.55, 18.3], [3.16, 0.29, 18.3], [0.7, 4.55, 18.3], [1.18, 7.24, 19.25], [3.64, 2.97, 19.25], [-3.75, 7.24, 19.25], [-1.29, 2.97, 19.25], [7.11, 0.0, 19.66], [4.65, 4.27, 19.66], [2.18, 0.0, 19.66], [-0.28, 4.27, 19.66], [6.07, 1.21, 20.17], [3.6, 5.48, 20.17], [1.22, 1.32, 20.09], [-1.25, 5.58, 20.09], [3.28, 8.13, 20.88], [5.74, 3.87, 20.88], [-1.79, 8.28, 21.01], [0.67, 4.01, 21.01], [3.79, 6.57, 21.65], [6.25, 2.31, 21.65], [-0.97, 6.72, 21.5], [1.49, 2.45, 21.5], [7.92, 1.8, 22.22], [5.45, 6.07, 22.22], [3.14, 2.96, 22.13], [0.68, 7.23, 22.13], [2.97, 6.53, 23.31], [5.44, 2.26, 23.31], [-1.82, 6.25, 23.04], [0.64, 1.98, 23.04], [-0.96, 2.2, 23.51], [-3.42, 6.47, 23.51], [3.78, 2.27, 23.53], [1.31, 6.53, 23.53], [8.85, 1.12, 24.88], [6.38, 5.39, 24.88], [3.16, 0.76, 23.79], [0.7, 5.02, 23.79], [0.92, 7.51, 24.89], [3.38, 3.24, 24.89], [-3.83, 7.99, 24.01], [-1.36, 3.73, 24.01], [2.22, 0.27, 25.42], [-0.24, 4.54, 25.42], [3.54, 3.03, 44.15], [6.58, 4.79, 44.15], [4.62, 1.89, 43.88], [7.03, 3.28, 43.89], [3.68, 6.29, 44.43], [-1.46, 6.67, 43.32], [2.37, 3.21, 42.99], [-2.84, 5.9, 42.98], [1.95, 4.91, 42.78], [-4.1, 7.1, 42.78], [-2.65, 5.14, 41.4], [2.93, 2.67, 41.41], [-1.59, 3.79, 41.31], [3.56, 1.08, 41.31], [-2.53, 8.52, 41.11], [4.8, 4.35, 40.57], [6.02, 5.34, 40.17], [3.34, 3.79, 40.17], [5.45, 6.97, 40.02], [2.21, 5.1, 40.02], [3.47, 2.98, 38.66], [6.65, 4.82, 38.65], [4.58, 1.67, 38.52], [7.24, 3.21, 38.52], [3.58, 6.47, 38.11], [-1.34, 6.47, 37.81], [2.31, 3.21, 37.4], [-2.81, 5.94, 37.4], [1.73, 4.82, 37.26], [-3.92, 7.25, 37.26], [-2.69, 5.11, 35.89], [2.96, 2.69, 35.89], [-1.58, 3.81, 35.76], [3.54, 1.08, 35.75], [2.35, 0.07, 35.35], [4.81, 4.34, 35.05], [6.0, 5.34, 34.64], [3.35, 3.81, 34.64], [5.42, 6.96, 34.5], [2.24, 5.11, 34.5], [3.47, 2.98, 33.13], [6.65, 4.82, 33.13], [4.58, 1.67, 32.99], [7.24, 3.21, 32.99], [3.58, 6.47, 32.59], [-1.34, 6.47, 32.28], [2.31, 3.21, 31.88], [-2.81, 5.94, 31.88], [1.73, 4.82, 31.74], [-3.92, 7.25, 31.74], [-2.7, 5.12, 30.37], [2.97, 2.69, 30.36], [-1.59, 3.8, 30.23], [3.55, 1.07, 30.22], [-0.12, 4.33, 29.81], [4.86, 4.23, 29.34], [6.0, 5.34, 29.1], [3.34, 3.78, 29.08], [5.31, 6.92, 29.05], [2.29, 5.15, 28.99], [3.37, 2.89, 27.57], [6.76, 4.89, 27.59], [4.58, 1.63, 27.43], [7.3, 3.24, 27.48], [3.59, 6.51, 26.99], [1.28, 1.96, 25.95], [2.39, 3.27, 26.22], [-2.87, 6.0, 26.31], [1.52, 4.69, 26.35], [-3.56, 7.5, 26.6], [1.08, 7.29, 44.15], [9.04, 0.52, 44.15], [2.16, 6.16, 43.88], [4.56, 7.54, 43.89], [6.15, 2.03, 44.43], [1.0, 2.41, 43.32], [-0.1, 7.48, 42.99], [-0.38, 1.63, 42.98], [4.42, 0.64, 42.78], [-1.64, 2.83, 42.78], [-0.19, 0.87, 41.4], [0.47, 6.94, 41.41], [-4.06, 8.06, 41.31], [1.1, 5.34, 41.31], [-0.07, 4.25, 41.11], [7.27, 0.09, 40.57], [8.48, 1.08, 40.17], [0.88, 8.06, 40.17], [7.92, 2.71, 40.02], [4.67, 0.83, 40.02], [1.01, 7.25, 38.66], [9.12, 0.56, 38.65], [2.12, 5.94, 38.52], [4.77, 7.47, 38.52], [6.05, 2.2, 38.11], [1.12, 2.21, 37.81], [-0.15, 7.47, 37.4], [-0.34, 1.67, 37.4], [4.19, 0.56, 37.26], [-1.46, 2.98, 37.26], [-0.22, 0.85, 35.89], [0.5, 6.96, 35.89], [-4.04, 8.07, 35.76], [1.08, 5.34, 35.75], [-0.11, 4.34, 35.35], [7.28, 0.07, 35.05], [8.47, 1.08, 34.64], [0.89, 8.07, 34.64], [7.89, 2.69, 34.5], [4.7, 0.85, 34.5], [1.01, 7.25, 33.13], [9.12, 0.56, 33.13], [2.12, 5.94, 32.99], [4.77, 7.47, 32.99], [6.05, 2.2, 32.59], [1.12, 2.21, 32.28], [-0.15, 7.47, 31.88], [-0.34, 1.67, 31.88], [4.19, 0.56, 31.74], [-1.46, 2.98, 31.74], [-0.24, 0.85, 30.37], [0.5, 6.96, 30.36], [-4.05, 8.06, 30.23], [1.09, 5.33, 30.22], [2.35, 0.06, 29.81], [2.4, 8.49, 29.34], [8.46, 1.08, 29.1], [0.87, 8.05, 29.08], [7.78, 2.66, 29.05], [4.75, 0.88, 28.99], [0.91, 7.16, 27.57], [9.23, 0.63, 27.59], [2.11, 5.9, 27.43], [4.83, 7.5, 27.48], [6.06, 2.25, 26.99], [-1.18, 6.23, 25.95], [-0.07, 7.54, 26.22], [-0.41, 1.73, 26.31], [3.98, 0.43, 26.35], [-1.09, 3.23, 26.6]], "largest_force_eV_per_A": 0.048}, "notes_on_the_results": {"warnings": ["GaAsO₄'s bare levels, and so the dipole, are those of its partly filled plane, and may be far from a real surface's. So may the line-up, where the crystals hardly bond.", "The joined cell has rearranged, moving an atom of O in GaAsO₄ by 1.4 Å, and another search could end elsewhere.", "Alone, the slab of GaAsO₄ has rearranged, moving an atom of Ga by 2.1 Å. Its bare levels are that slab's, and the work is measured against it."]}, "run_times": ["structure search with the learned potential PET-MAD and D3 (260 atoms): 1,857 s on 16 vCPUs (AMD EPYC).", "r²SCAN+rVV10 potentials and edges of a bulk crystal in our DFT code, 2 runs (10 to 18 atoms): 12 to 16 s each on 16 vCPUs (AMD EPYC).", "HSE06 band edges of a bulk crystal in our DFT code, 2 runs (10 to 18 atoms): 7 to 16 s each on 16 vCPUs (AMD EPYC).", "r²SCAN+rVV10 relaxation of a slab in our DFT code, 5 runs (120 to 260 atoms): 86 to 625 s each on 16 vCPUs (AMD EPYC, Intel Xeon).", "r²SCAN+rVV10 single point of a slab in our DFT code, 2 runs (260 atoms): 290 to 294 s each on 60 vCPUs (AMD EPYC, Intel Xeon).", "r²SCAN+rVV10 single point of a slab in our DFT code, 3 runs (120 to 140 atoms): 101 to 197 s each on 16 vCPUs (AMD EPYC, Intel Xeon)."]}